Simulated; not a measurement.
{"series": "On fluorinated bixbyite In₂O₃(111), with 3.4 F per nm², one In atom takes one THF after another", "what_changes": "their number", "about": "These values are gathered from the members' own records, and the series may have further members that aren't given here. A pair of members is compared in the methods that have both. The methods disagree on it if two put it in opposite orders, each by more than any stated margin, and it's otherwise too close to tell if one is within that margin. Signs are counted likewise. A percentage is null where the mean size is within the margin. Agreement between methods doesn't show that they're right.", "quantities": [{"quantity": "the energy of the whole removal from this site, in eV", "methods_and_checks": ["A model of a step in thermal atomic layer etching. Materials and reagents are varied systematically, so this pair needn't be a known or workable etch. Each value is the energy of its equation's right side less the left, so a large positive one is a very unfavourable step. What isn't in square brackets is a gas. Each gas is the one written molecule, though some would condense or form dimers, as those of Al and Ga do strongly. Plane-wave PAW DFT, with no zero-point terms. Learned potentials proposed the structures, r²SCAN+rVV10 converged them, and any other method is a single point on those. RPBE has no dispersion term, so can put a state that dispersion binds, as it does a large adsorbed molecule, far too high. This sort of step hasn't been checked against measurements on surfaces. With two or more ligands on the atom, one search alone can miss a far lower form. "], "members": [{"member": "1", "note": "[surface] + THF → [vacancy] + InF₃(THF).", "r²SCAN+rVV10": 5.24, "HSE06-D3(BJ)": 4.88, "rev-vdW-DF2": 4.33, "RPBE": 3.01, "ωB97M-V": 5.3}, {"member": "2", "note": "[surface] + 2 THF → [vacancy] + InF₃(THF)₂.", "r²SCAN+rVV10": 4.19, "HSE06-D3(BJ)": 4.01, "rev-vdW-DF2": 3.47, "RPBE": 2.65, "ωB97M-V": 4.3}], "agreement": {"margin": 0.03, "all methods but RPBE": {"on_each_member's_sign": {"agree": 2, "disagree": 0}, "on_each_pair's_order": {"agree": 1, "disagree": 0}}, "all methods": {"on_each_member's_sign": {"agree": 2, "disagree": 0}, "on_each_pair's_order": {"agree": 1, "disagree": 0}}, "HSE06-D3(BJ) against r²SCAN+rVV10": {"on_each_member's_sign": {"agree": 2, "disagree": 0}, "on_each_pair's_order": {"agree": 1, "disagree": 0}, "mean_difference": -0.27, "mean_absolute_difference_as_percent_of_the_mean_size": 5.7, "mean_absolute_difference_in_changes_between_members_as_percent_of_their_mean_size": 17.1}, "rev-vdW-DF2 against r²SCAN+rVV10": {"on_each_member's_sign": {"agree": 2, "disagree": 0}, "on_each_pair's_order": {"agree": 1, "disagree": 0}, "mean_difference": -0.815, "mean_absolute_difference_as_percent_of_the_mean_size": 17.3, "mean_absolute_difference_in_changes_between_members_as_percent_of_their_mean_size": 18.1}, "ωB97M-V against r²SCAN+rVV10": {"on_each_member's_sign": {"agree": 2, "disagree": 0}, "on_each_pair's_order": {"agree": 1, "disagree": 0}, "mean_difference": 0.085, "mean_absolute_difference_as_percent_of_the_mean_size": 1.8, "mean_absolute_difference_in_changes_between_members_as_percent_of_their_mean_size": 4.8}, "RPBE against r²SCAN+rVV10": {"on_each_member's_sign": {"agree": 2, "disagree": 0}, "on_each_pair's_order": {"agree": 1, "disagree": 0}, "mean_difference": -1.89, "mean_absolute_difference_as_percent_of_the_mean_size": 40.0, "mean_absolute_difference_in_changes_between_members_as_percent_of_their_mean_size": 65.7}}}]}